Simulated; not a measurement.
{"series": "Solutes and the host's own atoms diffusing along the Σ5 (310)[001] symmetric tilt boundary of Ta (bcc)", "what_changes": "the moving element", "about": "These values are gathered from the members' own records, and the series may have further members that aren't given here. A pair of members is compared in the methods that have both. The methods disagree on it if two put it in opposite orders, each by more than any stated margin, and it's otherwise too close to tell if one is within that margin. Signs are counted likewise. A percentage is null where the mean size is within the margin. Agreement between methods doesn't show that they're right.", "quantities": [{"quantity": "activation energy in the easiest direction, in eV", "methods_and_checks": [{"for": ["H", "C", "N", "O", "F", "Si", "Ar", "Cu", "Ta's own atoms"], "about": "r²SCAN forms and saddles in the DFT code, from a learned potential's search, with the other methods as single points on those structures, scaled to their own lattices. They're at 0 K, with one defect in a small periodic cell. Each activation energy counts from the lowest state in its own cell, so a boundary that binds the mover can have a higher one than the crystal and still carry more. H, B, C, N and O were made to travel only as interstitials. This sort missed its lab check, of activation energies in metals. Differences between guests in one metal were off by 0.41 eV, or 148% of their measured size. Differences between metals' self-diffusion were off by 0.50 eV, or 54% of their measured size. Most guests' measurements are of the triple product, which includes segregation, and were compared with the route's top over the guest in the perfect crystal. The median of three of our higher-energy boundaries stood for a polycrystal. Each was taken in its easiest direction, though a real polycrystal needs the harder ones too."}, {"for": ["Co"], "about": "r²SCAN forms and saddles in the DFT code, from a learned potential's search, with the other methods as single points on those structures, scaled to their own lattices. They're at 0 K, with one defect in a small periodic cell. Each activation energy counts from the lowest state in its own cell, so a boundary that binds the mover can have a higher one than the crystal and still carry more. H, B, C, N and O were made to travel only as interstitials. This sort missed its lab check, of activation energies in metals. Differences between guests in one metal were off by 0.41 eV, or 148% of their measured size. Differences between metals' self-diffusion were off by 0.50 eV, or 54% of their measured size. Most guests' measurements are of the triple product, which includes segregation, and were compared with the route's top over the guest in the perfect crystal. The median of three of our higher-energy boundaries stood for a polycrystal. Each was taken in its easiest direction, though a real polycrystal needs the harder ones too."}], "members": [{"member": "H", "r²SCAN": 0.28, "PBEsol": 0.27, "RPBE": 0.26}, {"member": "C", "r²SCAN": 1.93, "PBEsol": 2.02, "RPBE": 1.78}, {"member": "N", "r²SCAN": 1.4, "PBEsol": 1.31, "RPBE": 1.2}, {"member": "O", "r²SCAN": 1.26, "PBEsol": 1.09, "RPBE": 1.01}, {"member": "F", "r²SCAN": 0.77, "PBEsol": 0.69, "RPBE": 0.63}, {"member": "Si", "note": "For Si in place of Ta, with one Ta vacancy, at the boundary: at its highest point in either direction the two sides have sheared by 0.4 Å, which one defect couldn't do to a wide boundary, so that barrier may depend on the cell's width.", "r²SCAN": 2.25, "PBEsol": 2.22, "RPBE": 2.09}, {"member": "Ar", "r²SCAN": 1.38, "PBEsol": 1.29, "RPBE": 1.49}, {"member": "Co", "r²SCAN": 2.34, "PBEsol": 2.33, "RPBE": 2.19}, {"member": "Cu", "r²SCAN": 2.18, "PBEsol": 2.34, "RPBE": 2.15}, {"member": "Ta's own atoms", "r²SCAN": 1.77, "PBEsol": 1.8, "RPBE": 1.74}], "agreement": {"margin": 0.05, "PBEsol against r²SCAN": {"on_each_member's_sign": {"agree": 10, "disagree": 0}, "on_each_pair's_order": {"agree": 42, "disagree": 1, "too_close_to_tell": 2}, "mean_difference": -0.02, "mean_absolute_difference_as_percent_of_the_mean_size": 4.9, "mean_absolute_difference_in_changes_between_members_as_percent_of_their_mean_size": 14.2}, "RPBE against r²SCAN": {"on_each_member's_sign": {"agree": 10, "disagree": 0}, "on_each_pair's_order": {"agree": 41, "disagree": 1, "too_close_to_tell": 3}, "mean_difference": -0.102, "mean_absolute_difference_as_percent_of_the_mean_size": 8.0, "mean_absolute_difference_in_changes_between_members_as_percent_of_their_mean_size": 15.5}}}, {"quantity": "segregation energy of the lowest state, in eV (negative where it's bound)", "methods_and_checks": [{"for": ["H", "C", "N", "O", "F", "Si", "Ar", "Cu"], "about": "r²SCAN forms and saddles in the DFT code, from a learned potential's search, with the other methods as single points on those structures, scaled to their own lattices. They're at 0 K, with one defect in a small periodic cell. Each activation energy counts from the lowest state in its own cell, so a boundary that binds the mover can have a higher one than the crystal and still carry more. H, B, C, N and O were made to travel only as interstitials. This sort missed its lab check, of activation energies in metals. Differences between guests in one metal were off by 0.41 eV, or 148% of their measured size. Differences between metals' self-diffusion were off by 0.50 eV, or 54% of their measured size. Most guests' measurements are of the triple product, which includes segregation, and were compared with the route's top over the guest in the perfect crystal. The median of three of our higher-energy boundaries stood for a polycrystal. Each was taken in its easiest direction, though a real polycrystal needs the harder ones too."}, {"for": ["Co"], "about": "r²SCAN forms and saddles in the DFT code, from a learned potential's search, with the other methods as single points on those structures, scaled to their own lattices. They're at 0 K, with one defect in a small periodic cell. Each activation energy counts from the lowest state in its own cell, so a boundary that binds the mover can have a higher one than the crystal and still carry more. H, B, C, N and O were made to travel only as interstitials. This sort missed its lab check, of activation energies in metals. Differences between guests in one metal were off by 0.41 eV, or 148% of their measured size. Differences between metals' self-diffusion were off by 0.50 eV, or 54% of their measured size. Most guests' measurements are of the triple product, which includes segregation, and were compared with the route's top over the guest in the perfect crystal. The median of three of our higher-energy boundaries stood for a polycrystal. Each was taken in its easiest direction, though a real polycrystal needs the harder ones too."}], "members": [{"member": "H", "r²SCAN": -0.15, "PBEsol": -0.19, "RPBE": -0.16}, {"member": "C", "r²SCAN": -0.87, "PBEsol": -1.05, "RPBE": -0.8}, {"member": "N", "r²SCAN": -0.52, "PBEsol": -0.53, "RPBE": -0.51}, {"member": "O", "r²SCAN": -0.44, "PBEsol": -0.47, "RPBE": -0.44}, {"member": "F", "r²SCAN": -1.04, "PBEsol": -1.18, "RPBE": -1.13}, {"member": "Si", "note": "For Si in place of Ta, with one Ta vacancy, at the boundary: at its highest point in either direction the two sides have sheared by 0.4 Å, which one defect couldn't do to a wide boundary, so that barrier may depend on the cell's width.", "r²SCAN": -1.18, "PBEsol": -1.23, "RPBE": -1.17}, {"member": "Ar", "r²SCAN": -1.65, "PBEsol": -1.59, "RPBE": -1.6}, {"member": "Co", "r²SCAN": -0.79, "PBEsol": -0.9, "RPBE": -0.82}, {"member": "Cu", "r²SCAN": -0.8, "PBEsol": -0.85, "RPBE": -0.74}], "agreement": {"margin": 0.05, "PBEsol against r²SCAN": {"on_each_member's_sign": {"agree": 9, "disagree": 0}, "on_each_pair's_order": {"agree": 34, "disagree": 0, "too_close_to_tell": 2}, "mean_difference": -0.0611, "mean_absolute_difference_as_percent_of_the_mean_size": 9.0, "mean_absolute_difference_in_changes_between_members_as_percent_of_their_mean_size": 16.3}, "RPBE against r²SCAN": {"on_each_member's_sign": {"agree": 9, "disagree": 0}, "on_each_pair's_order": {"agree": 33, "disagree": 0, "too_close_to_tell": 3}, "mean_difference": 0.00778, "mean_absolute_difference_as_percent_of_the_mean_size": 4.4, "mean_absolute_difference_in_changes_between_members_as_percent_of_their_mean_size": 11.1}}}, {"quantity": "activation energy in the easiest direction less the perfect crystal's, in eV", "methods_and_checks": [{"for": ["H", "C", "N", "O", "F", "Si", "Ar", "Cu", "Ta's own atoms"], "about": "r²SCAN forms and saddles in the DFT code, from a learned potential's search, with the other methods as single points on those structures, scaled to their own lattices. They're at 0 K, with one defect in a small periodic cell. Each activation energy counts from the lowest state in its own cell, so a boundary that binds the mover can have a higher one than the crystal and still carry more. H, B, C, N and O were made to travel only as interstitials. This sort missed its lab check, of activation energies in metals. Differences between guests in one metal were off by 0.41 eV, or 148% of their measured size. Differences between metals' self-diffusion were off by 0.50 eV, or 54% of their measured size. Most guests' measurements are of the triple product, which includes segregation, and were compared with the route's top over the guest in the perfect crystal. The median of three of our higher-energy boundaries stood for a polycrystal. Each was taken in its easiest direction, though a real polycrystal needs the harder ones too."}, {"for": ["Co"], "about": "r²SCAN forms and saddles in the DFT code, from a learned potential's search, with the other methods as single points on those structures, scaled to their own lattices. They're at 0 K, with one defect in a small periodic cell. Each activation energy counts from the lowest state in its own cell, so a boundary that binds the mover can have a higher one than the crystal and still carry more. H, B, C, N and O were made to travel only as interstitials. This sort missed its lab check, of activation energies in metals. Differences between guests in one metal were off by 0.41 eV, or 148% of their measured size. Differences between metals' self-diffusion were off by 0.50 eV, or 54% of their measured size. Most guests' measurements are of the triple product, which includes segregation, and were compared with the route's top over the guest in the perfect crystal. The median of three of our higher-energy boundaries stood for a polycrystal. Each was taken in its easiest direction, though a real polycrystal needs the harder ones too."}], "members": [{"member": "H", "r²SCAN": 0.09, "PBEsol": 0.08, "RPBE": 0.08}, {"member": "C", "r²SCAN": 0.35, "PBEsol": 0.41, "RPBE": 0.27}, {"member": "N", "r²SCAN": -0.15, "PBEsol": -0.24, "RPBE": -0.19}, {"member": "O", "r²SCAN": 0.19, "PBEsol": 0.06, "RPBE": 0.12}, {"member": "F", "r²SCAN": 0.27, "PBEsol": 0.25, "RPBE": 0.23}, {"member": "Si", "note": "For Si in place of Ta, with one Ta vacancy, at the boundary: at its highest point in either direction the two sides have sheared by 0.4 Å, which one defect couldn't do to a wide boundary, so that barrier may depend on the cell's width.", "r²SCAN": -1.04, "PBEsol": -1.18, "RPBE": -1.04}, {"member": "Ar", "r²SCAN": -0.55, "PBEsol": -0.73, "RPBE": -0.63}, {"member": "Co", "r²SCAN": -0.22, "PBEsol": -0.31, "RPBE": -0.29}, {"member": "Cu", "r²SCAN": -0.68, "PBEsol": -0.79, "RPBE": -0.8}, {"member": "Ta's own atoms", "r²SCAN": -2.12, "PBEsol": -2.04, "RPBE": -1.84}], "agreement": {"margin": 0.05, "PBEsol against r²SCAN": {"on_each_member's_sign": {"agree": 10, "disagree": 0}, "on_each_pair's_order": {"agree": 44, "disagree": 0, "too_close_to_tell": 1}, "mean_difference": -0.063, "mean_absolute_difference_as_percent_of_the_mean_size": 16.1, "mean_absolute_difference_in_changes_between_members_as_percent_of_their_mean_size": 12.2}, "RPBE against r²SCAN": {"on_each_member's_sign": {"agree": 10, "disagree": 0}, "on_each_pair's_order": {"agree": 43, "disagree": 0, "too_close_to_tell": 2}, "mean_difference": -0.023, "mean_absolute_difference_as_percent_of_the_mean_size": 14.0, "mean_absolute_difference_in_changes_between_members_as_percent_of_their_mean_size": 12.3}}}, {"quantity": "activation energy of that mover's dilute flux in the easiest direction less the perfect crystal's, in eV (with the segregation energy counted)", "methods_and_checks": [{"for": ["H", "C", "N", "O", "F", "Si", "Ar", "Cu"], "about": "r²SCAN forms and saddles in the DFT code, from a learned potential's search, with the other methods as single points on those structures, scaled to their own lattices. They're at 0 K, with one defect in a small periodic cell. Each activation energy counts from the lowest state in its own cell, so a boundary that binds the mover can have a higher one than the crystal and still carry more. H, B, C, N and O were made to travel only as interstitials. This sort missed its lab check, of activation energies in metals. Differences between guests in one metal were off by 0.41 eV, or 148% of their measured size. Differences between metals' self-diffusion were off by 0.50 eV, or 54% of their measured size. Most guests' measurements are of the triple product, which includes segregation, and were compared with the route's top over the guest in the perfect crystal. The median of three of our higher-energy boundaries stood for a polycrystal. Each was taken in its easiest direction, though a real polycrystal needs the harder ones too."}, {"for": ["Co"], "about": "r²SCAN forms and saddles in the DFT code, from a learned potential's search, with the other methods as single points on those structures, scaled to their own lattices. They're at 0 K, with one defect in a small periodic cell. Each activation energy counts from the lowest state in its own cell, so a boundary that binds the mover can have a higher one than the crystal and still carry more. H, B, C, N and O were made to travel only as interstitials. This sort missed its lab check, of activation energies in metals. Differences between guests in one metal were off by 0.41 eV, or 148% of their measured size. Differences between metals' self-diffusion were off by 0.50 eV, or 54% of their measured size. Most guests' measurements are of the triple product, which includes segregation, and were compared with the route's top over the guest in the perfect crystal. The median of three of our higher-energy boundaries stood for a polycrystal. Each was taken in its easiest direction, though a real polycrystal needs the harder ones too."}], "members": [{"member": "H", "r²SCAN": -0.06, "PBEsol": -0.11, "RPBE": -0.08}, {"member": "C", "r²SCAN": -0.52, "PBEsol": -0.64, "RPBE": -0.53}, {"member": "N", "r²SCAN": -0.67, "PBEsol": -0.77, "RPBE": -0.69}, {"member": "O", "r²SCAN": -0.25, "PBEsol": -0.41, "RPBE": -0.32}, {"member": "F", "r²SCAN": -0.77, "PBEsol": -0.93, "RPBE": -0.9}, {"member": "Si", "note": "For Si in place of Ta, with one Ta vacancy, at the boundary: at its highest point in either direction the two sides have sheared by 0.4 Å, which one defect couldn't do to a wide boundary, so that barrier may depend on the cell's width.", "r²SCAN": -2.21, "PBEsol": -2.41, "RPBE": -2.21}, {"member": "Ar", "r²SCAN": -2.21, "PBEsol": -2.32, "RPBE": -2.24}, {"member": "Co", "r²SCAN": -1.01, "PBEsol": -1.21, "RPBE": -1.11}, {"member": "Cu", "r²SCAN": -1.48, "PBEsol": -1.63, "RPBE": -1.53}], "agreement": {"margin": 0.05, "PBEsol against r²SCAN": {"on_each_member's_sign": {"agree": 9, "disagree": 0}, "on_each_pair's_order": {"agree": 35, "disagree": 0, "too_close_to_tell": 1}, "mean_difference": -0.139, "mean_absolute_difference_as_percent_of_the_mean_size": 13.6, "mean_absolute_difference_in_changes_between_members_as_percent_of_their_mean_size": 6.2}, "RPBE against r²SCAN": {"on_each_member's_sign": {"agree": 9, "disagree": 0}, "on_each_pair's_order": {"agree": 35, "disagree": 0, "too_close_to_tell": 1}, "mean_difference": -0.0478, "mean_absolute_difference_as_percent_of_the_mean_size": 4.7, "mean_absolute_difference_in_changes_between_members_as_percent_of_their_mean_size": 5.5}}}]}